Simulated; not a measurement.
{"formula": "La3CF5", "space_group": "C2/c", "property": "Bader charges", "method": {"name": "r²SCAN, with Bader's analysis of the density", "program": "our DFT code", "known_error": "In our tests on over 100 crystals, our DFT code's and VASP's mean charges of an element differed by 0.01 e in the median, and by about 0.3 e at most, in perchlorates, where our DFT code's match a calculation with all the electrons."}, "notes": ["Sites are numbered by element in the order of the structure's list, and are given only where an element's atoms differ by 0.05 e or more.", "A Bader charge is not an oxidation state: in a salt it's usually smaller, and in an alloy it also counts how the atoms share the space.", "Our own script averages the atoms' charges, and gives any maximum of the density on a bond between two like atoms of a non-metal or metalloid to those atoms.", "The remaining notes are on the crystal's structure and ground state.", "The gap of a halide in r²SCAN is typically 25 to 35% too narrow, by our tests."], "structure": {"cell": {"a": 11.84, "b": 8.364, "c": 13.842, "beta": 115.41}, "sites": [["La", "8f", 0.0735, 0.1123, 0.4269], ["La", "8f", 0.0742, 0.3593, 0.9186], ["La", "8f", 0.2325, 0.1246, 0.7334], ["C", "8f", 0.0411, 0.1339, 0.5867], ["F", "8f", 0.0455, 0.3908, 0.0902], ["F", "8f", 0.1299, 0.3847, 0.7617], ["F", "8f", 0.1348, 0.1366, 0.2553], ["F", "8f", 0.2045, 0.3795, 0.4203], ["F", "8f", 0.2205, 0.1326, 0.915]], "relaxed_in": "r²SCAN", "starting_structure": "a guess, made by putting other elements into another crystal's structure, and relaxing or resizing it with learned potentials"}, "values": {"mean_charges_e": {"La": 2.03, "C": -1.89, "F": -0.84}, "charges_of_unlike_sites_e": {"La1": 1.95, "La2": 2.08, "La3": 2.07}, "mean_basin_volumes_Å3": {"La": 20.0, "C": 21.2, "F": 14.6}}, "ground_state": {"method": "r²SCAN", "program": "our DFT code", "energy_above_hull_meV_per_atom": 0, "magnetic_order": "none"}, "run_times": {"this_property": ["Our DFT code, r²SCAN single point with Bader charges (36 atoms, 75 k-points): 33 s on 16 vCPUs (AMD EPYC)."]}}